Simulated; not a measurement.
{"film": "amorphous In–Zn oxide (In:Zn = 1:3)", "defect": "an added N₂ molecule", "series": "N₂ molecules in amorphous In–Zn oxide (In:Zn = 1:3), from site to site", "method": "Plane-wave PAW DFT in our DFT code, at the one k-point (¼, ¼, ¼) and at the film's own fixed lattice. r²SCAN found the structures, with the middle of a smooth cutoff at 330 eV in the searches and then at 540 eV. HSE06, DD-PBE0 and HISS are single points at those structures, at 510 eV. DD-PBE0 has 1/ε∞ = 0.252 of exact exchange, by the film's calculated ε∞, and HISS is a double range-separated hybrid. An even number of electrons was relaxed without spin, and then tested for a lower magnetic state in r²SCAN, but not in the hybrids. \"HSE06, relaxed\" is no single point, but has each structure converged again in HSE06. At each charge DFT relaxed starting structures about the site. Where a first round of those gave a form of the wanted sort, with an even number of electrons, a learned potential proposed more. The lowest form of that sort was taken, which needn't be the lowest in the cell. Where hops were searched, it then settled, step by step, into any lower minimum that it reaches with its charge kept, either over less than 0.2 eV or, if that minimum is no hop away, by a way no higher than its lowest hop. The film wasn't annealed about it. Only whole, neutral N₂ was searched. The first starts lay within about 3.5 Å of the chosen O, and were followed wherever they relaxed to. No dispersion correction was added, which would lower a molecule's energy in the film. Its turning and rattling are treated as harmonic vibrations, which is crude in a wide void. A hop moves the defect by over 1.5 Å, or changes which anions are bonded to each other. It keeps its charge all the way, and in r²SCAN has a barrier back of at least 0.15 eV. Ways on which the charge leaves for a band weren't aimed at, and don't count. A hop may only cross the void that it's in, and leaving that can take several times as much, so the lowest doesn't show how mobile it is. It starts beside its cell's widest void, so the barriers to leaving that are probably higher than those between narrower places. A hop's barrier is r²SCAN's highest saddle over the start, with no zero-point energy or correction for images. Where it has several, those within 0.1 eV of that one were tested too, and some lower ones, as where its prefactor is large. Its rate adds the waiting time over any of them that lengthens the wait by a quarter or more in some method. An untested one may still be the slowest. A rate is along that one way, and counts no time in any minimum but the start. A hop's end may fall further. A single hop may be undone, so these aren't the activation energies of diffusion. Climbing-image nudged elastic bands (NEBs) ran towards the likeliest neighbouring minima. A saddle was sought at each hump, and any that converged was relaxed down both sides, until saddles, or NEBs with no hump, joined the two ends, or a few rounds had run. The lowest hops found are given, with each sort of end in turn. Rates are from harmonic transition-state theory with quantum modes and no thermal expansion, times Skodje and Truhlar's tunnelling factor for a parabolic barrier. A prefactor is one saddle's rate divided by exp(−barrier/kT), so it includes the zero-point energy, which the barrier leaves out. Every method's rate has r²SCAN's prefactor, in which any other mode within 15 cm⁻¹ of zero counts as 15. The modes are the whole cell's, at the lower cutoff. Structures and charges are r²SCAN's. A way that was still unjoined after a few rounds of NEBs was dropped, unless those put it under every joined hop, in which case more were run. In, Ga and Zn count as bonded to O, F or N within 2.65, 2.35 and 2.5 Å, and to Cl within 0.35 more. Two anions are bonded within 2.1 Å, or 2.3 with Cl. A metal's count of O leaves out an added O₂. Its bond to O is broken or made if it passes that length by 0.15 Å on both sides.", "film's_making": "The film is modelled by 7 cubic, periodic and stoichiometric cells of 153 atoms, with no surface and no hydrogen of their own. A learned potential cooled each from a melt, at 30 K/ps from 1,900 to 700 K, at no pressure. Most compositions were cooled more slowly, but those like this one then tend to crystallise. 3 more of this film's cells were dropped for beginning to crystallise. r²SCAN relaxed the cells to zero pressure, though a cube keeps a shear stress of about 1 GPa, and aged them: it put a vacancy (neutral, and +2) or a proton at each O, or a hydride beside each metal atom, relaxed, undid that and relaxed again, and kept any form that was over 0.04 eV lower with no O–O or metal–metal bond. A wider search can still find lower ones. A sputtered or ALD film isn't made so, and its structure may differ.", "known_errors": "At 14 sites of seven such defects in two compositions, r²SCAN's search was repeated with about twice the starts and paths. Two, of F and Cl in an O's place, found lower starts and hadn't ended. Of the others' 14 lowest barriers, eight stayed within 0.05 eV, and six fell, by 3 to 23%, so a lower hop is often missed. Converged again in cells four times as large, in r²SCAN at the lower cutoff, 13 barriers moved by 0.06 eV (root mean square; 4% of their mean), and one of them by about 20%. Another, which moves 26 atoms, didn't converge there. At the same structures, 94 r²SCAN barriers, none of them O₂'s, differed in VASP by 0.05 eV (root mean square; 4% of their mean), and the oxide ion's by 9%. Against the RPA at the same structures, 131 barriers of F, Cl, N₂ and the oxide ion differed by 8% in r²SCAN, 4% in HSE06, 5% in DD-PBE0 and 14% in HISS (root mean squares, over their mean of 1.3 eV). These defects' prefactors weren't tested, and nor was the harmonic approximation.", "lab_check": "We know of no measured barrier or rate that is surely this defect's, so these values are unchecked.", "cell": {"atoms": "In18 Zn54 O81", "side_Å": 12.35, "film's_density_g/cm³": 6.03}, "site": "cell 1, site 149, an O that was chosen beside its cell's widest void", "charges": [{"charge": "0", "start": {"it_is": "an N₂ molecule", "bonds": ["N–N at 1.098 Å"], "its_anions": [{"atom": "N", "its_metals_(and_how_many_O_each_has)": "Zn at 2.06 Å (3 O)", "Bader_charge_e": -0.11}, {"atom": "N", "its_metals_(and_how_many_O_each_has)": "Zn at 2.46 Å (3 O)", "Bader_charge_e": -0.02}]}, "search": "12 relaxations at neighbouring places, 11 NEBs and 7 saddles, some of which may be the same", "hops": [{"hop": "N₂ moves to another place", "its_move_Å": 3.97, "saddles_on_the_way": 3, "film's_change": {"furthest_move": "N by 4.33 Å", "move_over_0.5_Å": "2 N, 6 Zn and 3 O", "bonds_broken": "1 In–O and 4 Zn–O", "bonds_made": "6 Zn–O"}, "saddle": {"its_unstable_mode_moves_most": "O", "bonds": ["N–N at 1.108 Å"], "its_anions": [{"atom": "N", "its_metals_(and_how_many_O_each_has)": "none", "Bader_charge_e": -0.06}, {"atom": "N", "its_metals_(and_how_many_O_each_has)": "Zn at 2.24 Å (4 O)", "Bader_charge_e": -0.13}], "moving_O's_metals": "Zn at 1.82 Å (4 O), In at 1.96 Å (4 O)", "atoms_within_3.5_Å_of_the_moving_O_xyz": "O 0.00 0.00 0.00; Zn 1.13 -1.40 0.26; In -0.45 1.01 -1.62; N -1.63 -0.10 1.42; N -1.76 0.95 1.74; O 1.26 -0.98 2.27; O -0.50 -2.37 -1.46; O 1.57 2.20 1.06; Zn 2.63 1.26 -0.32; O 1.52 1.56 -1.97; Zn 1.14 0.94 2.55; O 2.96 -0.63 -0.02; O -1.54 2.54 -0.69; Zn -0.05 3.09 0.50; Zn -1.71 -2.75 0.22; O -1.99 0.32 -2.77", "imaginary_wavenumber_cm⁻¹": 48}, "end": {"it_is": "an N₂ molecule", "bonds": ["N–N at 1.101 Å"], "its_anions": [{"atom": "N", "its_metals_(and_how_many_O_each_has)": "Zn at 2.22 Å (4 O)", "Bader_charge_e": -0.13}, {"atom": "N", "its_metals_(and_how_many_O_each_has)": "none", "Bader_charge_e": -0.04}]}, "end_over_the_start_eV": {"r²SCAN": 0.39, "HSE06": 0.42, "DD-PBE0": 0.41, "HISS": 0.55, "HSE06, relaxed": 0.41}, "barrier_eV": {"r²SCAN": 1.29, "HSE06": 1.33, "DD-PBE0": 1.33, "HISS": 1.46, "HSE06, relaxed": 1.33}, "barrier's_range_across_methods": {"eV": 0.17, "percent_of_their_mean": 13}, "zero-point_change_eV": -0.03, "rates": {"100 °C": {"prefactor_THz": 29.0, "log10_of_the_rate_per_second": {"r²SCAN": -3.9, "HSE06": -4.5, "DD-PBE0": -4.5, "HISS": -6.3, "HSE06, relaxed": -4.5}, "range_in_decades": 2.3}, "250 °C": {"prefactor_THz": 26.0, "log10_of_the_rate_per_second": {"r²SCAN": 1.0, "HSE06": 0.6, "DD-PBE0": 0.6, "HISS": -0.7, "HSE06, relaxed": 0.6}, "range_in_decades": 1.7}, "400 °C": {"prefactor_THz": 25.0, "log10_of_the_rate_per_second": {"r²SCAN": 3.7, "HSE06": 3.5, "DD-PBE0": 3.4, "HISS": 2.5, "HSE06, relaxed": 3.5}, "range_in_decades": 1.3}}}], "barriers_of_the_other_hops_that_were_found,_in_r²SCAN_at_the_lower_cutoff_eV": [2.76, 2.95]}], "note_on_the_runs": "A run of rough relaxations has up to four, with the time of all and the steps of the longest.", "run_times": ["rough r²SCAN relaxations of a search, in our DFT code, 3 runs (155 atoms): 1,610 to 1,876 s each on 4 vCPUs (Intel Xeon).", "rough r²SCAN bands, with their saddles and descents, in our DFT code, 11 runs (155 atoms): 400 to 4,252 s each on 4 vCPUs (AMD EPYC, Intel Xeon).", "r²SCAN saddle search and single point, in our DFT code (155 atoms): 672 s on 8 vCPUs (Intel Xeon).", "single points in HSE06, DD-PBE0, HISS, with the search for lower states, in our DFT code, 2 runs (155 atoms): 772 to 781 s each on 16 vCPUs (AMD EPYC).", "HSE06 saddle search and single point, in our DFT code (155 atoms): 889 s on 16 vCPUs (AMD EPYC).", "r²SCAN relaxation and single point, in our DFT code (155 atoms): 194 s on 8 vCPUs (Intel Xeon).", "HSE06 relaxation and single point, in our DFT code (155 atoms): 708 s on 16 vCPUs (Intel Xeon).", "the whole cell's rough r²SCAN force constants, by finite differences, in our DFT code, 2 runs (155 atoms): 155 to 157 s each on one H100."]}